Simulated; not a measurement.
{"formula": "MgTe3O8", "space_group": "C2/c", "property": "orbital make-up of the electronic states", "method": {"name": "r²SCAN, with Löwdin's projections of the states", "program": "our DFT code", "known_error": "In our tests on 61 crystals, our DFT code and VASP agreed within 0.05 eV on a centre and 1 point on a share nine times in ten, but another choice of orbitals often changes a share by 10 to 60% of itself, and typically moves a centre by 0.1 eV, or by 0.3 for an early metal's d and 0.7 for a metal's p."}, "notes": ["Our DFT code projects the states on free atoms' orbitals, made orthogonal by Löwdin's method, and our own script averages over energy, so counts and shares are approximate.", "A shell's centre is the mean energy of the middle 80% of its filled states, over all its element's atoms, and its marks are the means around their 10% and 90% points. Its count includes its share of the bonds, so a formally empty shell has one too.", "What a shell has below the lowest energy that is counted, as in the 2s bands of N, O and F, is left out, so its count can be short.", "Energies are from the valence-band top, and states are counted down to −12 eV, or −17 for Te 5s. A shell may have gaps between its marks, so its centre is a mean and needn't be a level. Weight in a distant band can pull a mark far out, and the centre too.", "The shares of the highest filled and the lowest empty state are means over any states that are degenerate with them. Those within 0.3 eV can differ, since a flatter band nearby can outweigh that state.", "The rest of the states lies in shells that aren't named, such as most elements' outer s, or in no orbital, as between the atoms. Most metals' empty p shells aren't projected on, so their neighbours' counts and shares take in part of that weight.", "These states are calculated without spin–orbit coupling, which would split Te 5p.", "The remaining notes are on the crystal's structure and ground state.", "The gap in r²SCAN is typically 20 to 30% too narrow, by our tests."], "caution": "The crystal's structure or ground state is in some doubt; see the notes after the results.", "structure": {"cell": {"a": 12.294, "b": 5.383, "c": 10.07, "beta": 116.57}, "sites": [["Mg", "4e", 0, 0.457, 0.25], ["Te", "4a", 0, 0, 0], ["Te", "8f", 0.2199, 0.0758, 0.8608], ["O", "8f", 0.0759, 0.229, 0.6632], ["O", "8f", 0.1048, 0.1154, 0.4115], ["O", "8f", 0.1049, 0.2504, 0.1252], ["O", "8f", 0.1767, 0.3977, 0.9093]], "relaxed_in": "r²SCAN", "starting_structure": "a guess, made by putting other elements into another crystal's structure, and relaxing or resizing it with learned potentials"}, "values": {"filled_shells": {"Te 5s": {"electrons_per_atom": 1.2, "centre_eV": -8.92, "lower_mark_eV": -11.8, "upper_mark_eV": -0.9}, "Te 5p": {"electrons_per_atom": 1.6, "centre_eV": -5.2, "lower_mark_eV": -7.5, "upper_mark_eV": -1.6}, "O 2p": {"electrons_per_atom": 5.1, "centre_eV": -3.18, "lower_mark_eV": -7.0, "upper_mark_eV": -1.1}}, "shares_within_0.3_eV_of_the_valence_band_top_percent": {"O 2p": 68, "Te 5s": 15, "Te 5p": 14, "the rest": 3}, "shares_within_0.3_eV_of_the_conduction_band_bottom_percent": {"O 2p": 34, "Te 5p": 28, "Te 5s": 23, "the rest": 16}, "shares_of_the_highest_filled_state_percent": {"O 2p": 67, "Te 5p": 15, "Te 5s": 15, "the rest": 3}, "shares_of_the_lowest_empty_state_percent": {"O 2p": 33, "Te 5s": 24, "Te 5p": 22, "the rest": 22}}, "ground_state": {"method": "r²SCAN", "program": "our DFT code", "energy_above_hull_meV_per_atom": 50, "magnetic_order": "none"}, "notes_on_the_results": {"notes": ["The remaining notes are on the crystal's structure and ground state.", "Learned potentials relaxed some other structures of this formula and put them higher, and DFT didn't calculate them, so one may still be lower."]}, "run_times": {"this_property": ["Our DFT code, r²SCAN single point with density of states (24 atoms, 6×6×6 k-mesh, 12×12×12 k-mesh for the density of states): 1.8 min on 16 vCPUs (AMD EPYC)."]}}